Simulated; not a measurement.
{"formula": "Li2PaPt2", "space_group": "R-3m", "property": "Bader charges", "method": {"name": "r²SCAN, with Bader's analysis of the density", "program": "our DFT code", "known_error": "In our tests on over 100 crystals, our DFT code's and VASP's mean charges of an element differed by 0.01 e in the median, and by about 0.3 e at most, in perchlorates, where our DFT code's match a calculation with all the electrons."}, "notes": ["A Bader charge is not an oxidation state: in a salt it's usually smaller, and in an alloy it also counts how the atoms share the space.", "Our own script averages the atoms' charges, and gives any maximum of the density on a bond between two like atoms of a non-metal or metalloid to those atoms.", "Electrons between the atoms, as in an electride, count as an atom's unless the density has a maximum there.", "The values leave out spin–orbit coupling.", "The remaining notes are on the crystal's structure and ground state.", "Few compounds of Pa have been made, so a missing competing phase is likelier than usual.", "DFT can miss strong correlation in the 5f bands of protactinium, so the real states at the Fermi level may be quite different."], "values": {"mean_charges_e": {"Li": 0.84, "Pa": 1.79, "Pt": -1.74}, "mean_basin_volumes_Å3": {"Li": 3.2, "Pa": 20.2, "Pt": 29.7}}, "structure": {"cell": {"a": 4.039, "c": 18.289}, "sites": [["Li", "6c", 0, 0, 0.1855], ["Pa", "3a", 0, 0, 0], ["Pt", "6c", 0, 0, 0.4227]], "relaxed_in": "r²SCAN", "starting_structure": "a guess, made by putting other elements into another crystal's structure, and relaxing or resizing it with learned potentials"}, "ground_state": {"method": "r²SCAN", "program": "our DFT code", "energy_above_hull_meV_per_atom": 0, "magnetic_order": "none"}, "run_times": {"this_property": ["Our DFT code, r²SCAN single point with Bader charges (5 atoms, 1,323 k-points): 10 s on 4 vCPUs (AMD EPYC)."]}}